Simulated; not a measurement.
{"formula": "LiVOF4", "space_group": "P2_1/c", "property": "effective masses", "method": {"name": "r²SCAN without spin–orbit coupling or phonons, as the bare bands' conductivity masses, averaged over each edge's carriers at 300 K", "program": "The DFT code and BoltzTraP2 26.3.1"}, "notes": ["A carrier's mass is the harmonic mean over directions.", "The distance to the next band is the least at one k-point, among the states within 0.1 eV of the edge.", "A density-of-states mass gives the effective density of states at 300 K, and can lie under the conductivity mass where a band isn't parabolic.", "Values are capped at 50 mₑ. A heavier mass is only rough, and the interpolation's noise can make it far too light.", "Coordinates of k are in the reciprocal axes of the conventional cell.", "The remaining notes are on the crystal's structure and ground state.", "In a chromate or an alkali metal's vanadate, the gap in r²SCAN can be too wide, as four were by 15 to 23% in our tests."], "caution": "Some of these results are doubtful; see the notes after them.", "structure": {"cell": {"a": 5.339, "b": 4.831, "c": 12.355, "beta": 99.83}, "sites": [["Li", "4e", 0.1587, 0.2022, 0.3633], ["V", "4e", 0.3185, 0.172, 0.1387], ["O", "4e", 0.1483, 0.5845, 0.5989], ["F", "4e", 0.0906, 0.1142, 0.6968], ["F", "4e", 0.2704, 0.1139, 0.5189], ["F", "4e", 0.3761, 0.5689, 0.3861], ["F", "4e", 0.4225, 0.0612, 0.2857]], "relaxed_in": "r²SCAN", "starting_structure": "a guess, made by putting other elements into another crystal's structure, and relaxing or resizing it with learned potentials"}, "values": {"electron_mass_mₑ": "over 50", "electron_masses_by_direction_mₑ": {"at 9° from c": "over 50", "along b": "over 50", "at 9° from the normal to the bc plane": "over 50"}, "electron_density_of_states_mass_mₑ": 34, "effective_density_of_conduction_states_at_300_K_per_cm3": 4.9e+21, "conduction_bottom_at": "near k = (0, 0.26, 0)", "distance_to_the_next_conduction_band_eV": 0.0, "hole_mass_mₑ": 18, "hole_masses_by_direction_mₑ": {"along b": 7.7, "at 31° from the normal to the bc plane": 44, "at 10° from [10−1]": "over 50"}, "hole_density_of_states_mass_mₑ": 20, "effective_density_of_valence_states_at_300_K_per_cm3": 2.2e+21, "valence_top_at": "zone-boundary point k = (0.5, 0, 0)", "distance_to_the_next_valence_band_eV": 0.0}, "ground_state": {"method": "r²SCAN", "program": "dft", "energy_above_hull_meV_per_atom": 0, "magnetic_order": "none"}, "notes_on_the_results": {"notes": ["Electrons, whose edge lies at a point near k = (0, 0.26, 0): 61 mₑ at 9° from c, 72 along b and 110 at 9° from the normal to the bc plane, with a harmonic mean of 77. Their density-of-states mass, with all bands and valleys, is 33.6 mₑ. At the edge's own wavevector, the next band lies 0.06 eV higher. Among the states within 0.1 eV of the edge, that vertical distance falls to zero.", "Holes, whose edge lies at the zone-boundary point k = (0.5, 0, 0): 7.65 mₑ along b, 44.5 at 31° from the normal to the bc plane and 93 at 10° from [10−1], with a harmonic mean of 18.3. Their density-of-states mass, with all bands and valleys, is 19.5 mₑ. At the edge's own wavevector, the next band lies 0.01 eV lower. Among the states within 0.1 eV of the edge, that vertical distance falls to zero."], "on_the_method": {"known_error": "We have no test on bands as narrow as its electrons' and holes', whose masses depend strongly on the functional, and whose real carriers often hop as small polarons."}}, "run_times": {"this_property": ["r²SCAN single point with band energies, 4 runs (28 atoms, 32 k-points): from 11 s (bands at 57 k-points) to 22 s (bands at 229 k-points) on 16 vCPUs, summing to 69 s.", "r²SCAN single point with band energies, 2 runs (28 atoms, 32 k-points): 14 s (bands at 2 k-points) and 17 s (bands at 12 k-points) on 4 vCPUs (Intel Xeon).", "BoltzTraP2, band interpolation and Boltzmann transport (28 atoms, 12 bands, 258 irreducible k-points): 7 s on 4 vCPUs (AMD EPYC).", "Together these used 21 vCPU-minutes."]}}